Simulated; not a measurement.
{"title": "The binding of H–O pairs in NiAl", "host": {"structure": "CsCl type", "space_group": "Pm-3m (221)", "sites_in_the_supercell": 108, "its_shortest_side_Å": 12.1}, "method": "Plane-wave PAW DFT in VASP 6.6.1, at 0 K and with no zero-point energy, in one periodic supercell of the ideal crystal. The learned potential PET-MAD proposed starts, and r²SCAN relaxed them. PBEsol and RPBE are single points on those structures, scaled to each one's own volume, and might themselves prefer others. All three share r²SCAN's corrections for a denser k-mesh and for elastic images. Relaxations were at a fixed lattice, at 420 eV on a 2×2×2 Γ-centred mesh. The pairs' began shaken, and any symmetry that they nearly ended with was then made exact. The guests' values are from final single points at 500 eV, on a 4×4×4 Γ-centred mesh, with Gaussian smearing of 0.2 eV extrapolated to none. The denser mesh is 6×6×6 Γ-centred, with r²SCAN's density held, so VASP warns of its stress and forces, which aren't used. The potential relaxed 50 placings of the pair, and r²SCAN 4 of those: the nearest few, and the potential's lowest. So a lower form, or a bound one further apart, can have been missed. Sites are compared without the correction for images, with each of the host's elements equally far under its pure form, and another composition can favour another site. No run with a guest had spin.", "definitions": "A binding energy is the total energy of the two lone guests' cells, less that of the pair's cell and the perfect one, so it's positive where they attract. It's corrected for each cell's elastic energy with its periodic images, by point dipoles in an anisotropic continuum, from r²SCAN's stresses and stiffness in all three methods. Each guest is on the site that r²SCAN found lowest for it alone, of those listed as tried, and may shift in a pair. Only the lowest place of each sort is given, and another, such as a second kind of void, can lie within 0.03 eV. The host lacks only the atoms that the guests replace. No further vacancy, antisite or third guest takes part, and nothing precipitates, though any of those may lie far lower. Spins are collinear, with no spin–orbit coupling. A relaxation volume is that by which the free crystal would swell, and a moment is that in the atom's own sphere. A guest's neighbours are the host's atoms up to 0.35 Å beyond its nearest. A lone guest's offset of under 0.1 Å from its site may only be left from a shaken start.", "lab_check": "Pairs in compounds haven't been checked against measurements.", "known_errors": "The cell's size is probably the largest error. Going from 108 to 256 atoms moved r²SCAN's binding energy of the closest pair by 0.004 eV (2%) for Al–Al in Cu and 0.005 (10%) for Cu–Cu in Al, but by 0.08 (48%) for Ti–O in Al, whose greatest fell by 0.06 (60%). So one of under about 0.1 eV may be the cell's, even where the methods agree. Relaxing at the coarser settings can leave 0.02 eV, which is 20% of a weak binding of 0.1 eV. In five cases, denser meshes moved r²SCAN's by up to 0.024 eV (at most 14% of a case's largest), and the other two methods', with the shared correction, by up to 0.04 (at most 42%). In two, a higher cutoff with harder datasets moved them by up to 0.008 eV (5%). Those tests moved a lone guest's relaxation volume by up to 1.3 Å³ (20%). A harder search with the same potential, from another seed, found no lower pair in 6 of 6 cases. All these tests were in Al or Cu, but for one of the self-consistent mesh in Mo. Halving the smearing moves a binding energy by 0.005 eV on average (5% of a weak one), and by up to 0.025. No second code has repeated these values.", "host's_volume_per_atom_Å³": {"r²SCAN": 11.72, "PBEsol": 11.73, "RPBE": 12.4}, "lone_guests_in_r²SCAN": {"H": {"site": "between the sites", "other_sites_tried_eV_above_it": {"off-centre in a vacancy of Al": 1.43, "off-centre in a vacancy of Ni": 0.04}, "neighbours_Å": "2 Ni at 1.58", "Bader_charge": -0.62, "relaxation_volume_Å³": 3.2, "principal_elastic_dipoles_eV": [3.4, 3.4, 3.9]}, "O": {"site": "off-centre in a vacancy of Ni", "other_sites_tried_eV_above_it": {"off-centre in a vacancy of Al": 2.43, "between the sites": 1.11}, "neighbours_Å": "4 Al at 1.98, 1 Ni at 1.98", "off_its_site_Å": 1.17, "Bader_charge": -1.71, "relaxation_volume_Å³": 0.8, "principal_elastic_dipoles_eV": [0.3, 0.3, 2.2]}}, "pairs": [{"distance_Å": 2.09, "binding_energy_eV": {"r²SCAN": 0.256, "PBEsol": 0.197, "RPBE": 0.211}, "of_which_the_corrections_eV": {"for_images": 0.001, "to_the_densest_mesh": -0.008}, "r²SCAN": {"shared_neighbours": 0, "change_in_relaxation_volume_Å³": -0.7, "host's_largest_move_Å": 0.32, "H": {"neighbours_Å": "1 Ni at 1.52", "Bader_charge": -0.66}, "O": {"neighbours_Å": "2 Al at 1.95, 1 Ni at 1.96, 2 Al at 2.02", "off_its_site_Å": 1.23, "Bader_charge": -1.7}}}, {"distance_Å": 2.43, "binding_energy_eV": {"r²SCAN": 0.407, "PBEsol": 0.358, "RPBE": 0.355}, "of_which_the_corrections_eV": {"for_images": -0.003, "to_the_densest_mesh": -0.012}, "r²SCAN": {"shared_neighbours": 0, "change_in_relaxation_volume_Å³": -1.4, "host's_largest_move_Å": 0.28, "H": {"neighbours_Å": "1 Ni at 1.54", "Bader_charge": -0.64}, "O": {"neighbours_Å": "4 Al at 1.98, 1 Ni at 1.99", "off_its_site_Å": 1.16, "Bader_charge": -1.71}}}, {"distance_Å": 2.47, "binding_energy_eV": {"r²SCAN": 0.116, "PBEsol": 0.086, "RPBE": 0.101}, "of_which_the_corrections_eV": {"for_images": 0.004, "to_the_densest_mesh": -0.008}, "r²SCAN": {"shared_neighbours": 2, "change_in_relaxation_volume_Å³": 0.2, "host's_largest_move_Å": 0.29, "H": {"neighbours_Å": "2 Ni at 1.59, 2 Al at 1.89", "Bader_charge": -0.65}, "O": {"neighbours_Å": "2 Al at 1.94, 1 Ni at 1.98, 2 Al at 2.04", "off_its_site_Å": 1.18, "Bader_charge": -1.7}}}, {"distance_Å": 4.1, "binding_energy_eV": {"r²SCAN": 0.026, "PBEsol": 0.021, "RPBE": 0.026}, "of_which_the_corrections_eV": {"for_images": 0.003, "to_the_densest_mesh": -0.012}, "r²SCAN": {"shared_neighbours": 0, "change_in_relaxation_volume_Å³": 0.1, "host's_largest_move_Å": 0.29, "H": {"neighbours_Å": "1 Ni at 1.57, 1 Ni at 1.58", "Bader_charge": -0.61}, "O": {"neighbours_Å": "1 Al at 1.95, 1 Al at 1.97, 2 Al at 1.98, 1 Ni at 1.99", "off_its_site_Å": 1.17, "Bader_charge": -1.72}}}], "greatest_binding_energy_of_these_eV": {"r²SCAN": 0.407, "PBEsol": 0.358, "RPBE": 0.355}, "the_methods'_agreement": {"the_closest_form": "attracts in r²SCAN, PBEsol and RPBE", "each_method's_lowest_form": "attracts in r²SCAN, PBEsol and RPBE", "methods_that_prefer_another_form_than_r²SCAN's_by_over_0.02_eV": "none"}, "pairing_constant": {"about": "The number of pairs over the product of the lone guests' numbers, all three counted per host atom, in a dilute solution at equilibrium. It's summed over the listed forms that bind, each by its number of orientations, and has no vibrational or magnetic entropy, so it's good only to an order of magnitude at best. It's less sure where a lone guest rattles on its site, as F does in Cu, whose 24 orientations could as well count as one. The guests may not move fast enough to reach it.", "log10_at_100_°C": {"r²SCAN": 5.3, "PBEsol": 4.7, "RPBE": 4.6}, "log10_at_400_°C": {"r²SCAN": 3.0, "PBEsol": 2.6, "RPBE": 2.6}}, "atoms_near_r²SCAN's_lowest_pair_Å": "H 0.00 0.00 0.00; O 0.00 0.00 -2.43; Ni 0.00 0.00 1.54; Al 1.39 1.39 -2.66; Al -1.39 1.39 -2.66; Al -1.39 -1.39 -2.66; Al 1.39 -1.39 -2.66; Ni 0.00 0.00 -4.42; Al -1.46 1.46 0.16; Al -1.46 -1.46 0.16; Al 1.46 1.46 0.16; Al 1.46 -1.46 0.16; Ni 0.00 2.94 -1.26; Ni 2.94 0.00 -1.26; Ni -2.94 0.00 -1.26; Ni 0.00 -2.94 -1.26; Ni 0.00 -2.87 1.57; Ni 2.87 0.00 1.57; Ni -2.87 0.00 1.57; Ni 0.00 2.87 1.57; Ni 0.00 2.85 -4.11; Ni 2.85 0.00 -4.11; Ni -2.85 0.00 -4.11; Ni 0.00 -2.85 -4.11", "doubts": ["Some of these results are doubtful; see the notes after them."], "notes_on_the_results": {"doubts": ["For the lone H, a position off-centre in a vacancy of Ni lies only 0.04 eV higher, so it may be the real one.", "Alone, O is in effect an interstitial bound to a vacancy, so part of a binding may be to the vacancy."]}, "run_times": ["a reference's energy against its size, by r²SCAN in VASP, 3 runs (2 to 4 atoms): 86 to 297 s each on 32 vCPUs (AMD EPYC).", "a reference's energy against its size, by PBEsol in VASP (2 atoms): 44 s on 32 vCPUs (AMD EPYC).", "a reference's energy against its size, by RPBE in VASP (2 atoms): 51 s on 32 vCPUs (AMD EPYC).", "a relaxation by r²SCAN at the quick settings, in VASP, 19 runs (108 to 109 atoms): 941 to 7,756 s each on 32 vCPUs (AMD EPYC, Intel Xeon).", "the strained host, for its stiffness, by r²SCAN in VASP, 6 runs (2 atoms): 2,172 to 2,793 s each on 32 vCPUs (AMD EPYC, Intel Xeon).", "tests of the perfect cell for a distortion and a moment, by r²SCAN in VASP (108 atoms): 7,415 s on 32 vCPUs (AMD EPYC).", "a single point by r²SCAN at the final settings, and on a denser mesh with its density held, in VASP, 13 runs (108 to 109 atoms): 1,847 to 15,608 s each on 32 vCPUs (AMD EPYC, Intel Xeon).", "a search with the learned potential PET-MAD, 13 runs: 47 to 177 s each on 8 vCPUs (AMD EPYC, Intel Xeon).", "a single point by PBEsol at the final settings, in VASP, 7 runs (108 to 109 atoms): 435 to 2,298 s each on 32 vCPUs (AMD EPYC, Intel Xeon).", "a single point by RPBE at the final settings, in VASP, 7 runs (108 to 109 atoms): 656 to 2,428 s each on 32 vCPUs (AMD EPYC, Intel Xeon)."]}